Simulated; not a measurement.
{"series": "Adsorption of HBr on monoclinic HfO₂(001)", "what_changes": "how the surface is ended", "about": "These values are gathered from the members' own records, and the series may have further members that aren't given here. A pair of members is compared in the methods that have both. The methods disagree on it if two put it in opposite orders, each by more than any stated margin, and it's otherwise too close to tell if one is within that margin. Signs are counted likewise. A percentage is null where the mean size is within the margin. Agreement between methods doesn't show that they're right.", "quantities": [{"quantity": "adsorption energy, in eV", "methods_and_checks": ["Plane-wave PAW DFT, with one adsorbate in a periodic slab's cell. A learned potential proposed the poses, r²SCAN+rVV10 relaxed the best, and the other functionals took its lowest structure, which they relaxed again on metals and left as it was elsewhere, so another form may be lower in them. Each value is for the lowest structure found in which the adsorbate stays whole, counted from the clean slab and the free adsorbate, and is negative for binding. A member that reacted in every start, or in effect in its lowest structure, is missing. Reactions weren't searched for and no barrier was calculated, so a member with no remark on a lower product may be only metastable too. Members can also differ in their cell, as each one's coverage shows, and unlike surfaces in their slab's thickness and in how fully they're ended."], "members": [{"member": "fluorinated monoclinic HfO₂(001), with 7.6 bridging F per nm²", "note": "0.9 per nm²; Br bonded to the surface's Hf at 3.04 Å; counted from a metastable form of the clean slab; the search also met a lower product of a reaction, at -1.44 eV in r²SCAN+rVV10; its class is unchecked against measurements", "r²SCAN+rVV10": -0.6, "rev-vdW-DF2": -0.49, "RPBE-D3": -0.42, "HSE06-D3": -0.61, "ωB97M-V": -0.61}, {"member": "aminated monoclinic HfO₂(001), with 3.8 bridging NH₂ and 3.8 bridging OH per nm²", "note": "0.9 per nm²; hydrogen-bonded; counted from a metastable form of the clean slab; the search also met a lower product of a reaction, at -1.54 eV in r²SCAN+rVV10; its class is unchecked against measurements", "r²SCAN+rVV10": -0.33, "rev-vdW-DF2": -0.28, "RPBE-D3": -0.37, "HSE06-D3": -0.38, "ωB97M-V": -0.24}, {"member": "hydroxylated monoclinic HfO₂(001), with 7.6 bridging OH per nm²", "note": "0.9 per nm²; hydrogen-bonded; the search also met a lower product of a reaction, at -1.71 eV in r²SCAN+rVV10; its class is unchecked against measurements", "r²SCAN+rVV10": -0.4, "rev-vdW-DF2": -0.34, "RPBE-D3": -0.39, "HSE06-D3": -0.44, "ωB97M-V": -0.36}], "agreement": {"margin": 0.05, "all methods": {"on_each_member's_sign": {"agree": 3, "disagree": 0}, "on_each_pair's_order": {"agree": 0, "disagree": 0, "too_close_to_tell": 3}}, "rev-vdW-DF2 against r²SCAN+rVV10": {"on_each_member's_sign": {"agree": 3, "disagree": 0}, "on_each_pair's_order": {"agree": 3, "disagree": 0}, "mean_difference": 0.0733, "mean_absolute_difference_as_percent_of_the_mean_size": 16.5, "mean_absolute_difference_in_changes_between_members_as_percent_of_their_mean_size": 22.2}, "RPBE-D3 against r²SCAN+rVV10": {"on_each_member's_sign": {"agree": 3, "disagree": 0}, "on_each_pair's_order": {"agree": 0, "disagree": 0, "too_close_to_tell": 3}, "mean_difference": 0.05, "mean_absolute_difference_as_percent_of_the_mean_size": 17.3, "mean_absolute_difference_in_changes_between_members_as_percent_of_their_mean_size": 81.5}, "HSE06-D3 against r²SCAN+rVV10": {"on_each_member's_sign": {"agree": 3, "disagree": 0}, "on_each_pair's_order": {"agree": 3, "disagree": 0}, "mean_difference": -0.0333, "mean_absolute_difference_as_percent_of_the_mean_size": 7.5, "mean_absolute_difference_in_changes_between_members_as_percent_of_their_mean_size": 14.8}, "ωB97M-V against r²SCAN+rVV10": {"on_each_member's_sign": {"agree": 3, "disagree": 0}, "on_each_pair's_order": {"agree": 3, "disagree": 0}, "mean_difference": 0.04, "mean_absolute_difference_as_percent_of_the_mean_size": 10.5, "mean_absolute_difference_in_changes_between_members_as_percent_of_their_mean_size": 37.0}}}]}